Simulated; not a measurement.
{"formula": "KSeF5", "space_group": "Pnma", "property": "Bader charges", "method": {"name": "r²SCAN, with Bader's analysis of the density", "program": "our DFT code", "known_error": "In our tests on over 100 crystals, our DFT code's and VASP's mean charges of an element differed by 0.01 e in the median, and by about 0.3 e at most, in perchlorates, where our DFT code's match a calculation with all the electrons."}, "notes": ["Sites are numbered by element in the order of the structure's list, and are given only where an element's atoms differ by 0.05 e or more.", "A Bader charge is not an oxidation state: in a salt it's usually smaller, and in an alloy it also counts how the atoms share the space.", "Our own script averages the atoms' charges, and gives any maximum of the density on a bond between two like atoms of a non-metal or metalloid to those atoms.", "The remaining notes are on the crystal's structure and ground state.", "The gap of a halide in r²SCAN is typically 25 to 35% too narrow, by our tests."], "caution": "The crystal's structure or ground state is in some doubt; see the notes after the results.", "values": {"mean_charges_e": {"K": 0.93, "Se": 2.42, "F": -0.67}, "charges_of_unlike_sites_e": {"F1": -0.63, "F2": -0.68, "F3": -0.68}, "mean_basin_volumes_Å3": {"K": 19.9, "Se": 11.1, "F": 15.1}}, "structure": {"cell": {"a": 9.703, "b": 5.914, "c": 7.526}, "sites": [["K", "4c", 0.1611, 0.25, 0.1376], ["Se", "4c", 0.0847, 0.25, 0.6426], ["F", "4c", 0.2572, 0.25, 0.7053], ["F", "8d", 0.0689, 0.0279, 0.8172], ["F", "8d", 0.1449, 0.0305, 0.4807]], "relaxed_in": "r²SCAN", "starting_structure": "a guess, made by putting other elements into another crystal's structure, and relaxing or resizing it with learned potentials"}, "ground_state": {"method": "r²SCAN", "program": "our DFT code", "energy_above_hull_meV_per_atom": 0, "magnetic_order": "none"}, "notes_on_the_results": {"notes": ["The remaining notes are on the crystal's structure and ground state.", "Learned potentials relaxed some other structures of this formula and put them higher, and DFT didn't calculate them, so one may still be lower."]}, "run_times": {"this_property": ["Our DFT code, r²SCAN single point with Bader charges (28 atoms, 90 k-points): 7 s on 16 vCPUs (AMD EPYC)."]}}